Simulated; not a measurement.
{"formula": "Sr2Cu3O4I2", "space_group": "I4/mmm", "property": "magnetic ground state among collinear orders", "method": {"name": "r²SCAN", "program": "dft", "known_error": "On insulators without a U in our tests, it told rightly whether a magnet has a net moment or is an antiferromagnet in 124 of 135, missed measured ordered moments by 0.4 μB on average, and gave an order to 9 of 22 that really have none. Its competing phases and elements may have used any of our builds. Put on one zero, their energies agreed within 0.13 meV per atom in nine of ten, but about one magnetic run in fifty ended in another state."}, "notes": ["The moments are spins alone, and a site's is that within a sphere whose radius is about 0.4 of its atom's shortest bond.", "A label such as Cu1 counts that element's sites, in the structure's order.", "The values with spin–orbit coupling rest on a further run, with no atom moved and the spins started along c. All the others leave it out."], "caution": "Some of these results are doubtful; see the notes after them.", "structure": {"cell": {"a": 5.526, "c": 14.492}, "sites": [["Sr", "4e", 0, 0, 0.381], ["Cu", "2a", 0, 0, 0], ["Cu", "4c", 0, 0.5, 0], ["O", "8h", 0.2498, 0.2498, 0], ["I", "4d", 0, 0.5, 0.25]], "relaxed_in": "r²SCAN", "starting_structure": "a guess, made by putting other elements into a known structure and scaling its cell"}, "values": {"magnetic_order": "ferrimagnetic", "kind_of_order_is_decided_in_this_method": false, "net_moment_μB_per_formula_unit": 1.0, "magnetisation_T": 0.053, "site_moments_μB": {"Cu1": 0.66, "Cu2": [0.52, -0.52], "O": 0.08}, "with_spin_orbit": {"sizes_of_spin_moments_μB": {"Cu": {"from": 0.52, "to": 0.66}}, "net_spin_moment_μB_per_formula_unit": 1.0}, "without_it_on_the_same_k_points": {"sizes_of_spin_moments_μB": {"Cu": {"from": 0.52, "to": 0.66}}, "net_spin_moment_μB_per_formula_unit": 1.0}, "list_of_orders": [{"order": "the ground state's order (spins opposed in half of the Cu1–Cu2 pairs at 2.76 Å, all of the Cu2–Cu2 pairs at 3.90 Å, none of the Cu1–Cu1 pairs at 5.52 Å and all of the Cu2–Cu2 pairs at 7.27 Å)", "energy_meV_per_magnetic_atom": -56}, {"order": "spins opposed in half of the Cu1–Cu2 pairs at 2.76 Å, all of the Cu2–Cu2 pairs at 3.90 Å, none of the Cu1–Cu1 pairs at 5.52 Å and none of the Cu2–Cu2 pairs at 7.27 Å", "energy_meV_per_magnetic_atom": -54}, {"order": "spins opposed in all of the Cu1–Cu1 pairs at 5.52 Å (0.6 μB on only 1/3 of the Cu)", "energy_meV_per_magnetic_atom": -6.6}, {"order": "parallel spins (0.6 μB on only 1/3 of the Cu)", "energy_meV_per_magnetic_atom": 0}]}, "ground_state": {"method": "r²SCAN", "program": "dft", "energy_above_hull_meV_per_atom": 18}, "notes_on_the_results": {"notes": ["By their coarse meshes of k-points, the list's energies can be several meV off.", "The magnetic order is undecided, since the lowest states are too close to rank with confidence. One of them has opposed spins and no net moment, and the values are for another. Spins are opposed in half of the Cu1–Cu2 pairs at 2.76 Å and in all of the Cu2–Cu2 pairs at 3.91 Å. The pairs that O bridges at over 140° are Cu–O–Cu at 3.91 Å (180°), all opposed.", "This is the lowest state found from 13 collinear starts. The list's distances and energies, per Cu, are from rougher runs with fewer k-points, on the structure relaxed from parallel spins. With the two compared states relaxed and with the full k-points, this state lies 57 meV per Cu below parallel spins. The list leaves out further states, from 0.0 up.", "Without a U, the gap in r²SCAN of a compound with moments on an open d shell can be several times too narrow."]}}